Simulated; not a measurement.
{"property": "how strain changes a point defect's energies", "host": "4H-SiC", "formula": "SiC", "defect": "O on a site of C paired with Si on a site of C", "symbol": "O_C–Si_C", "method": "Plane-wave PAW DFT, in a supercell of 160 sites with one k-point away from Γ, Gaussian smearing of 0.01 eV and no symmetry, at 0 K and without vibrations, dispersion or spin–orbit coupling. Each charge starts from its own lowest site, structure and spin, which a search of many sites, rebonded shapes and random moves had found in r²SCAN and HSE06, without strain and with an older build. HSE06 relaxed the atoms to 0.005 eV/Å without strain, and to 0.01 at each strain of the series. DD-r²SCAN and r²SCAN each moved the atoms again, without strain. Each method has its own lattice and elastic constants, and its cutoff's middle is 510 eV in HSE06, 570 eV in DD-r²SCAN and 570 eV in r²SCAN. DD-r²SCAN is a dielectric-dependent global hybrid on r²SCAN, whose 15.1% of exact exchange is the inverse of r²SCAN's optical permittivity. G₀W₀ gives only the slope of the host's gap, on r²SCAN's orbitals and lattice and among 6×6×2 k-points. Each relaxed cell was searched for lower electronic states. A strained one starts from the unstrained structure and magnetic order, so another form may come lower under strain. Dipoles come from the stress less the perfect supercell's, averaged over the defect's own symmetry. Charged formation energies have Kumagai and Oba's correction, with r²SCAN's static permittivity and its slope in the strain. Their dipoles take the band edge's own slope, in place of the program's estimated offset.", "known_error": "Against measurements, and as a share of their mean size, HSE06 missed the volumes of 12 dopants in Si, Ge, GaAs and diamond by 20% on average, the pressure shifts of 16 levels in Si, Ge, GaAs and InP by 19%, and the traceless dipoles of 6 defects in Si and diamond by 26%, with every clear sign right. Most of those levels' shifts are largely the band's own. No other host was checked, and so no oxide or nitride.", "definitions": "Strain and stress are positive in tension. The conventional cell's a lies along x and its b in the plane of x and y, and tensors are listed as xx, yy, zz, yz, xz and xy. The elastic dipole is minus the formation energy's slope in the strain, with the atoms' chemical potentials fixed. The relaxation volume is that energy's slope in the pressure, where 1 Å³ is 6.24 meV/GPa. It's the crystal's change of volume at a fixed number of sites. An atom's listed neighbours are only its nearest, and may leave out bonds that are over about a tenth longer. A charged defect's values depend on where its electrons go, and have the Fermi level tied to the valence band's top unless they name the conduction band. Where a strain splits either edge, dipoles and slopes take its mean, while the series takes the highest valence state and the lowest conduction one. Under biaxial strain the crystal is a film on the named plane with a free face, and under uniaxial stress a bar along the named direction with free sides, both by linear elasticity. Slopes are for the printed orientation under each equivalent plane or direction. The series takes at each sign the one that lowers the energy most, as if the defect could turn. Each charge is oriented and turned by itself, so the difference of two charges' printed slopes needn't be a level's. The values hold only for the printed form and its copies under the host's symmetry. Any form on an unlike site or along an unlike bond (basal instead of along c, or the reverse) wasn't strained, though it can lie close in energy and have slopes of the other sign.", "notes": [], "host_crystal": {"space_group": "P6_3mc", "a_b_c_Å": {"HSE06": [3.073, 3.073, 10.056], "DD-r²SCAN": [3.069, 3.069, 10.048], "r²SCAN": [3.078, 3.078, 10.077]}, "volume_per_atom_Å3": {"HSE06": 10.28, "DD-r²SCAN": 10.25, "r²SCAN": 10.33}, "bulk_modulus_GPa": {"HSE06": 232, "DD-r²SCAN": 235, "r²SCAN": 227}, "elastic_constants_in_HSE06_GPa": {"C11": 528, "C12": 115, "C13": 57, "C33": 577, "C44": 171, "C66": 207}, "band_gap_eV": {"HSE06": 3.15, "DD-r²SCAN": 3.51, "r²SCAN": 2.61}, "gap_under_pressure_meV_per_GPa": {"HSE06": 2.3, "DD-r²SCAN": 3.0, "r²SCAN": 2.3, "G₀W₀": 4.4}, "dipole_to_add_per_unit_charge_for_the_conduction_band_in_HSE06_eV": [-2.6, -2.6, 6.8, 0.0, 0.0, 0.0]}, "states": [{"charge": 2, "net_spin_μB": 0, "structure_in_HSE06": {"point_group_within_0.1_Å": "m", "in_words": "One O has 3 Si at 1.87 Å, and lies 0.26 Å from a site of C, which in the perfect crystal has 4 neighbours at a mean 1.88 Å. One Si has 4 Si at 2.14 to 2.18 Å, and lies on a site of C, which in the perfect crystal has 4 neighbours at a mean 1.88 Å.", "nearest_atoms_Å": ["Si -0.88 -0.51 -1.25", "O 0.89 0.51 1.25", "Si 2.31 -0.52 1.90", "Si 0.70 2.26 1.89", "Si 0.89 0.52 -0.63", "Si -0.89 -2.55 -0.58", "Si -2.65 0.50 -0.58", "Si -0.86 -0.50 -3.43"]}, "elastic_dipole_eV": {"HSE06": [28.5, 24.7, 11.8, -1.1, -2.0, 3.3], "DD-r²SCAN": [29.3, 25.1, 11.9, -1.3, -2.2, 3.6], "r²SCAN": [28.9, 25.0, 11.8, -1.2, -2.1, 3.4]}, "relaxation_volume_Å3": {"HSE06": 14.9, "DD-r²SCAN": 15.0, "r²SCAN": 15.4}, "relaxation_volume_with_the_Fermi_level_at_the_conduction_band_Å3": {"HSE06": 15.6, "DD-r²SCAN": 16.0, "r²SCAN": 16.2}, "slopes_of_the_formation_energy": {"meV_per_%_of_biaxial_strain": {"(0 0 1)": {"HSE06": -508, "DD-r²SCAN": -522, "r²SCAN": -518}}, "meV_per_%_of_strain_under_uniaxial_stress": {"[1 0 0], [1 1 0]": {"HSE06": -224, "DD-r²SCAN": -233, "r²SCAN": -231}, "[0 1 0]": {"HSE06": -155, "DD-r²SCAN": -158, "r²SCAN": -160}}}}, {"charge": 0, "net_spin_μB": 0, "structure_in_HSE06": {"point_group_within_0.1_Å": "1", "in_words": "One O has 2 Si at 1.67 Å, and lies 0.75 Å from a site of C, which in the perfect crystal has 4 neighbours at a mean 1.88 Å. One Si has 4 Si at 2.17 to 2.21 Å, and lies 0.27 Å from a site of C, which in the perfect crystal has 4 neighbours at a mean 1.88 Å. The host's other largest moves are Si by 0.58 Å.", "nearest_atoms_Å": ["O -0.43 -1.41 -0.23", "Si 0.43 1.41 0.23", "Si -0.81 -1.13 -1.83", "Si 0.76 -2.02 0.76", "Si 0.61 1.58 -1.93", "Si 2.33 0.59 0.91", "Si 0.57 3.50 0.91", "Si -1.39 0.44 1.02"]}, "elastic_dipole_eV": {"HSE06": [29.5, 15.1, 28.6, 2.9, -6.0, -11.4], "DD-r²SCAN": [30.3, 15.4, 29.5, 3.1, -6.3, -11.9], "r²SCAN": [29.5, 15.1, 28.8, 3.0, -6.0, -11.5]}, "relaxation_volume_Å3": {"HSE06": 16.8, "DD-r²SCAN": 17.1, "r²SCAN": 17.3}, "slopes_of_the_formation_energy": {"meV_per_%_of_biaxial_strain": {"(0 0 1)": {"HSE06": -388, "DD-r²SCAN": -403, "r²SCAN": -396}}, "meV_per_%_of_strain_under_uniaxial_stress": {"[1 0 0]": {"HSE06": -241, "DD-r²SCAN": -251, "r²SCAN": -245}, "[1 1 0]": {"HSE06": 9, "DD-r²SCAN": 7, "r²SCAN": 4}, "[0 1 0]": {"HSE06": -229, "DD-r²SCAN": -239, "r²SCAN": -235}}}}], "levels": [{"transition": "(+2/0)", "notes": ["These charges' lowest forms are different centres, on unlike sites, along unlike axes or with their parts exchanged. So this level and its shifts hold only if the defect can move from one to the other."], "above_the_valence_band_eV": {"HSE06": 1.57, "DD-r²SCAN": 1.71, "r²SCAN": 1.18}, "growth_of_its_distance_from_the_valence_band_meV_per_GPa": {"HSE06": 6, "DD-r²SCAN": 7, "r²SCAN": 6}, "growth_of_its_distance_from_the_conduction_band_meV_per_GPa": {"HSE06": -4, "DD-r²SCAN": -4, "r²SCAN": -4}}], "agreement_of_the_methods": "Each of the defect's volumes and slopes has 3 methods. Of the 11 that aren't close to zero, they agree on every sign, and their range is a median 4% of the largest size. They agree on the order of the charges' volumes.", "series_in_HSE06": {"hydrostatic_pressure": {"volume_change_%": [-1.5, 0.0, 1.5], "pressure_GPa": [3.6, 0.0, -3.38], "band_gap_eV": [3.153, 3.146, 3.138], "charge_+2": {"change_in_formation_energy_meV": [326, 0, -323], "the_same_at_the_conduction_band_meV": [340, 0, -340], "mean_distance_from_O_to_its_3_nearest_Si_Å": [1.879, 1.873, 1.872], "mean_distance_from_Si_to_its_4_nearest_Si_Å": [2.143, 2.152, 2.162]}, "charge_0": {"change_in_formation_energy_meV": [368, 0, -363], "mean_distance_from_O_to_its_2_nearest_Si_Å": [1.664, 1.667, 1.67], "mean_distance_from_Si_to_its_4_nearest_Si_Å": [2.181, 2.19, 2.2]}, "(+2/0)_between_different_centres_above_the_valence_band_eV": [1.594, 1.573, 1.553]}, "biaxial_strain_on_(0 0 1)": {"strain_%": [-2.0, -1.0, 0.0, 1.0, 2.0], "stress_GPa": [-13.7, -6.58, 0.0, 6.06, 11.62], "volume_change_per_unit_strain": 1.8, "band_gap_eV": [2.986, 3.073, 3.146, 3.145, 3.042], "rise_of_the_valence_top_beyond_its_mean_slope_meV": [13, 3, 0, 64, 161], "charge_+2": {"change_in_formation_energy_meV": [982, 500, 0, -395, -736], "the_same_at_the_conduction_band_meV": [662, 354, 0, -397, -945], "mean_distance_from_O_to_its_3_nearest_Si_Å": [1.925, 1.905, 1.873, 1.863, 1.86], "mean_distance_from_Si_to_its_4_nearest_Si_Å": [2.127, 2.139, 2.152, 2.165, 2.178]}, "charge_0": {"change_in_formation_energy_meV": [743, 381, 0, -394, -798], "mean_distance_from_O_to_its_2_nearest_Si_Å": [1.665, 1.666, 1.667, 1.668, 1.669], "mean_distance_from_Si_to_its_4_nearest_Si_Å": [2.167, 2.179, 2.19, 2.202, 2.214]}, "(+2/0)_between_different_centres_above_the_valence_band_eV": [1.454, 1.513, 1.573, 1.573, 1.542]}, "uniaxial_stress_along_[1 0 0]_unless_another_is_named": {"strain_%": [-1.0, 0.0, 1.0], "stress_GPa": [-5.12, 0.0, 4.87], "volume_change_per_unit_strain": 0.71, "band_gap_eV": [3.04, 3.146, 3.069], "rise_of_the_valence_top_beyond_its_mean_slope_meV": [55, 0, 50], "charge_+2": {"direction": ["[0 1 0]", null, "[1 0 0]"], "change_in_formation_energy_meV": [262, 0, -136], "the_same_at_the_conduction_band_meV": [50, 0, -290], "mean_distance_from_O_to_its_3_nearest_Si_Å": [1.862, 1.873, 1.86], "mean_distance_from_Si_to_its_4_nearest_Si_Å": [2.148, 2.152, 2.158]}, "charge_0": {"direction": ["[1 1 0]", null, "[1 0 0]"], "change_in_formation_energy_meV": [-14, 0, -246], "mean_distance_from_O_to_its_2_nearest_Si_Å": [1.665, 1.667, 1.665], "mean_distance_from_Si_to_its_4_nearest_Si_Å": [2.186, 2.19, 2.196]}, "(+2/0)_between_different_centres_above_the_valence_band_eV": [1.435, 1.573, 1.518]}}, "run_times": ["HSE06 relaxation and search for lower states of the perfect supercell, in the DFT code (160 atoms): 21 s on one H100.", "HSE06 relaxation and search for lower states, in the DFT code, 2 runs (160 atoms): 34 to 39 s each on one H100.", "HSE06 relaxations and searches for lower states under strain of the perfect supercell, in the DFT code, 5 runs (160 atoms): 33 to 60 s each on one H200.", "HSE06 relaxations and searches for lower states under strain, in the DFT code, 2 runs (160 atoms): 127 to 153 s each on one H100.", "DD-r²SCAN relaxation and search for lower states of the perfect supercell, in the DFT code (160 atoms): 26 s on one H100.", "DD-r²SCAN relaxation and search for lower states, in the DFT code, 2 runs (160 atoms): 28 to 30 s each on one H100.", "r²SCAN relaxation and search for lower states of the perfect supercell, in the DFT code (160 atoms): 89 s on 8 vCPUs (AMD EPYC).", "r²SCAN relaxation and search for lower states, in the DFT code, 2 runs (160 atoms): 108 to 222 s each on 8 vCPUs (AMD EPYC 9755, Intel Xeon)."]}